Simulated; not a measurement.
{"formula": "TiNbGa6", "space_group": "P4/mmm", "property": "Bader charges", "method": {"name": "r²SCAN, with Bader's analysis of the density", "program": "our DFT code", "known_error": "In our tests on over 100 crystals, our DFT code's and VASP's mean charges of an element differed by 0.01 e in the median, and by about 0.3 e at most, in perchlorates, where our DFT code's match a calculation with all the electrons."}, "notes": ["Sites are numbered by element in the order of the structure's list, and are given only where an element's atoms differ by 0.05 e or more.", "A Bader charge is not an oxidation state: in a salt it's usually smaller, and in an alloy it also counts how the atoms share the space.", "Our own script averages the atoms' charges, and gives any maximum of the density on a bond between two like atoms of a non-metal or metalloid to those atoms.", "Electrons between the atoms, as in an electride, count as an atom's unless the density has a maximum there."], "structure": {"cell": {"a": 3.771, "c": 8.745}, "sites": [["Ti", "1a", 0, 0, 0], ["Nb", "1d", 0.5, 0.5, 0.5], ["Ga", "1b", 0, 0, 0.5], ["Ga", "1c", 0.5, 0.5, 0], ["Ga", "4i", 0, 0.5, 0.2474]], "relaxed_in": "r²SCAN", "starting_structure": "a guess, made by putting other elements into another crystal's structure, and relaxing or resizing it with learned potentials"}, "values": {"mean_charges_e": {"Ti": 1.18, "Nb": 0.72, "Ga": -0.32}, "charges_of_unlike_sites_e": {"Ga1": -0.29, "Ga2": -0.44, "Ga3": -0.29}, "mean_basin_volumes_Å3": {"Ti": 11.1, "Nb": 15.7, "Ga": 16.3}}, "ground_state": {"method": "r²SCAN", "program": "our DFT code", "energy_above_hull_meV_per_atom": 0, "magnetic_order": "none"}, "run_times": {"this_property": ["Our DFT code, r²SCAN single point with Bader charges (8 atoms, 648 k-points): 17 s on 4 vCPUs (AMD EPYC)."]}}